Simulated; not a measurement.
{"formula": "LaPtAuSn2", "space_group": "P4/nmm", "property": "plasma frequency and Fermi velocity", "method": {"name": "r²SCAN", "program": "The DFT code and BoltzTraP2 26.3.1", "known_error": "In our tests on 28 metals, its plasma frequencies missed the measured ones by 13% in the median and were mostly too high, most of all in the magnets Fe and FeSn, at 1.7 and 2.6 times the measured."}, "notes": ["BoltzTraP2 interpolated the bands from 228 irreducible k-points. The sums over the Fermi surface are at 300 K, without spin–orbit coupling. The plasma frequency is Drude's, unscreened. All electrons are taken to have one mean free path λ, which isn't calculated. Correlations that make electrons heavier are left out."], "values": {"plasma_frequency_eV": 4.89, "rms_fermi_velocity_1e5_m_per_s": 7.84, "resistivity_times_mean_free_path_1e-16_ohm_m2": 16.7, "lowest_plasma_frequency_eV": 3.95, "highest_plasma_frequency_eV": 5.3, "resistivity_times_mean_free_path_along_best_axis_1e-16_ohm_m2": 14.2, "resistivity_times_mean_free_path_along_worst_axis_1e-16_ohm_m2": 25.8}, "structure": {"origin_choice": 2, "cell": {"a": 4.649, "c": 10.838}, "sites": [["La", "2c", 0.25, 0.25, 0.2475], ["Pt", "2c", 0.25, 0.25, 0.6215], ["Au", "2a", 0.75, 0.25, 0], ["Sn", "2b", 0.75, 0.25, 0.5], ["Sn", "2c", 0.25, 0.25, 0.8618]], "relaxed_in": "r²SCAN", "starting_structure": "a guess, made by putting other elements into a known structure and scaling its cell"}, "ground_state": {"method": "r²SCAN", "program": "dft", "energy_above_hull_meV_per_atom": 0, "magnetic_order": "none"}, "notes_on_the_results": {"notes": ["The plasma frequency is 5.30 eV in the ab plane and 3.95 along c, with a root mean square of 4.89. On their own k-mesh, these sums have 0.35 states per eV and atom at the Fermi level.", "The resistivity times λ is 14.2 × 10⁻¹⁶ Ω m² in the ab plane and 25.8 along c, with a harmonic mean of 16.7."]}, "run_times": {"this_property": ["r²SCAN single point with band energies (10 atoms, 196 k-points, bands at 40 k-points): 33 s on 4 vCPUs (Intel Xeon).", "r²SCAN single point with band energies, 4 runs (10 atoms, 196 k-points): from 12 s (bands at 98 k-points) to 67 s (bands at 320 k-points) on 16 vCPUs (Intel Xeon), summing to 2.3 min.", "BoltzTraP2, band interpolation and Boltzmann transport, 3 runs (10 atoms, 5 bands): from 4 s (40 irreducible k-points) to 6 s (228 irreducible k-points) on 4 vCPUs (Intel Xeon), summing to 15 s.", "Together these used 39 vCPU-minutes."]}}